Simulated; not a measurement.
{"material": "I4₁md TaP(001) on Pna2₁ MgGeN₂(100)", "family": "metals on semiconductors and insulators", "design": {"substrate": "MgGeN2", "film": "TaP", "fit": 1}, "method": "One abrupt interface between two stoichiometric slabs in vacuum, at 0 K, with the film strained to the substrate. The bulk runs that line the slabs up are on that build too, but HSE06's edges are from an earlier one, and keep the places that they have there against the middle of r²SCAN+rVV10's gap. Indices are on the axes of each space group's standard setting. Each crystal was relaxed beforehand in r²SCAN+rVV10 in VASP. The learned potential PET-MAD ranked its faces and endings, and with D3 chose the arrangement, and but for magnetic metals and some other magnets set the film's thinning and inner displacements and each slab's far face, which DFT holds as they are. On earlier builds of our DFT code (PAW, 480 eV, dipole correction), r²SCAN+rVV10 first relaxed up to 6 Å on each side of the interface, and the same atoms of each slab alone, for up to three pairs of endings. The reported pair is the one that then had the highest work of separation less the cost of its two cuts, which is the potential's less what the bare slabs gain in DFT. The (001) of TaP is cut with its metal outermost. Wherever its bare slab's outer plane isn't yet wholly of P, the method starts that slab again with its outer bilayer slid and turned over, so that each Ta lies over an atom of P in the next bilayer, and each P over one of Ta. The film is then joined to the substrate again. PET-MAD, with D3, tries 48 placings of the two relaxed slabs as rigid bodies, and r²SCAN+rVV10 relaxes the best. That cell ends 0.28 J/m² above the first, so the first is reported. In the reported joined cell, TaP's outer plane is still wholly of Ta. The other bare slab is the search's own, and may not be its lowest. Band edges are those of the unstrained bulk crystals in HSE06, plus any spin–orbit shift, lined up by the atoms' potentials in each slab's middle, and followed to the interface along any field there. The spin–orbit shifts of MgGeN₂ are from r²SCAN in VASP.", "check_against_measurements": {"summary": "The barriers were compared with published measurements on 249 pairs, whatever face was measured and with a pair's two barriers related by its measured gap, and were 0.45 eV off for electrons and 0.53 for holes (root mean square), with the largest misses on wide gaps. Their differences between two substrates under one metal beat predicting none, though for electrons only narrowly without the gaps of over 5 eV, but those between two metals on one substrate didn't: they were 0.44 eV off against 0.38, though 70% of those measured at 0.2 eV or more had the right sign. The works were compared with those of 62 pairs, mostly from liquid drops on ceramics or glass and then raised by 28% (the median by which the solid metals' calculated surface energies exceed their liquids' measured surface tensions), and were 0.76 J/m² too high on average, most of all on nitrides, SiC and diamond, and their differences were worse than predicting none (1.04 against 0.54 J/m²). The dipole is unchecked. Where two metals' barriers were calculated to differ by 0.65 eV or more, the measured difference was typically a third of that, so a ranking of metals is the calculation's, and may not hold in real contacts. The 25 electron barriers that were calculated at 0.6 eV or less, with 1.5 eV or more for holes, were 0.5 eV too low on average. About a fifth of the library was added after this comparison: most of its magnets, ordered alloys and semimetals, every crystal of over 24 atoms, and those with Pr, Nd or a noble gas. Eleven electron barriers with those metals, seven of them Cr's, were then 0.77 eV off, or 0.43 without Cr on BN, which was 2.2 eV too low. Three more were stopped unfinished.", "properties": {"electron barrier": {"bar": "missed, with an error in a change of substrate of 0.63 eV, against a bar of 0.40 and 1.31 for predicting no change", "least_change_taken_as_resolved": "0.65 eV"}, "hole barrier": {"bar": "missed, with an error in a change of substrate of 0.80 eV, against a bar of 0.40 and 1.71 for predicting no change", "least_change_taken_as_resolved": "0.8 eV"}}, "failed": {"a barrier's change between two metals on one substrate": "an error of 0.44 eV, against a bar of 0.40 and 0.38 for predicting no change", "work of separation": "an error in a change of 1.04 J/m², against a bar of 0.45 and 0.54 for predicting no change"}}, "known_limit": "Against measurements of liquid metals on crystals with a gap, this method's works of separation did worse than predicting no change. They are those of ideal, clean faces, and can be many times the measured ones, above all on diamond, SiC and nitrides.", "warnings": ["Nothing tests how far the two crystals would react in time, or whether this interface could be grown. Other faces, endings or oxygen contents can give very different values."], "caution": "Some of these results are doubtful; see the notes after them.", "substrate": {"formula": "MgGeN2", "space_group": "Pna2_1", "lattice_lengths_A": [5.491, 6.593, 5.162], "face": "(100)", "cells_in_the_ending": 1, "outer_planes_before_relaxing": "MgGeN₂, MgGeN₂ at 1.0 Å, MgGeN₂ at 2.9 Å", "on_the_relaxed_bare_face": "each element's outermost atom lies at a depth of 0.0 Å for N, 0.1 Å for Mg and 0.5 Å for Ge", "hse06_gap_eV": 4.17, "r2scan_rvv10_gap_without_spin_orbit_coupling_eV": 3.35, "spin_orbit_coupling_included": true, "bare_ionisation_energy_eV": 6.39, "bare_electron_affinity_eV": 2.23}, "film": {"formula": "TaP", "space_group": "I4_1md", "lattice_lengths_A": [3.318, 3.318, 11.35], "face": "(001)", "cells_in_the_ending": 1, "outer_planes_before_relaxing": "Ta, P at 0.9 Å, Ta at 2.8 Å", "on_the_relaxed_bare_face": "each element's outermost atom lies at a depth of 0.0 Å for P and 0.9 Å for Ta", "note": "The lattice lengths are the unstrained crystal's, and the bare levels the strained film's.", "bare_work_function_eV": 4.48}, "fit": "6 cells of TaP(001) on 2 of MgGeN₂(100), with [010] along [010], in 68.1 Å² and 172 atoms; the film is strained by +3.7% and −0.6% in the plane and −1.1% along its normal", "values": {"electron_barrier_eV": 1.35, "hole_barrier_eV": 2.82, "work_of_separation_J_per_m2": 1.55, "shortest_distance_across_A": 1.98, "interface_dipole_eV": 0.9}, "standard_errors": {}, "definitions": {"electron_barrier_eV": "The substrate's conduction edge less the Fermi level.", "hole_barrier_eV": "The Fermi level less the substrate's valence edge.", "work_of_separation_J_per_m2": "The energy to part the interface into two relaxed slabs, with the film still strained.", "shortest_distance_across_A": "The shortest distance between an atom of the substrate and one of the film.", "interface_dipole_eV": "How far joining raises the film's levels against the substrate's, from where a common vacuum level puts them."}, "search": ["the learned potential PET-MAD, with D3's dispersion, relaxed 32 placings, and has a work of separation of 3.46 J/m² for this one, against its own bare slabs", "MgGeN₂ ends, before relaxing and in one cell of its face, in MgGeN₂, MgGeN₂ at 1.0 Å, MgGeN₂ at 2.9 Å", "TaP ends, before relaxing and in one cell of its face, in Ta, P at 0.9 Å, Ta at 2.8 Å"], "other_endings": [], "bonding": "shortest distance across 1.98 Å (Ta–N, the film's atom first); contacts within 1.17 times their covalent radii and 0.7 Å of both atoms' shortest: Ta–N 5.9 per nm² at 1.98–2.32 Å, Ta–Ge 4.4 per nm² at 2.55–2.88 Å, Ta–Mg 1.5 per nm² at 2.79 Å", "structure": {"cell_A": [[0.0, 6.593, 0.0], [-10.324, 0.0, 0.0], [0.0, 0.0, 44.8]], "symbols": "N Mg Ge N N Ge Mg N N Mg Ge N N Ge Mg N N Mg Ge N N Ge Mg N N Mg Ge N N Ge Mg N N Mg Ge N N Ge Mg N N Mg Ge N N Ge Mg N N Mg Ge N N Ge Mg N N Mg Ge N N Ge Mg N N Mg Ge N N Ge Mg N N Mg Ge N N Ge Mg N N Mg Ge N N Ge Mg N N Mg Ge N N Ge Mg N N Mg Ge N N Ge Mg N N Mg Ge N N Ge Mg N P Ta P Ta P Ta P Ta P Ta P Ta P Ta P Ta P Ta P Ta P Ta P Ta P Ta P Ta P Ta P Ta P Ta P Ta P Ta P Ta P Ta P Ta P Ta P Ta P Ta P Ta P Ta P Ta P Ta P Ta", "substrate_atoms": 112, "positions_from_the_learned_potential_A": [[-4.67, 5.69, 6.52], [-2.68, 5.78, 6.61], [-2.74, 2.52, 7.04], [-4.47, 2.59, 6.81], [-1.87, 4.04, 7.37], [-10.31, 4.23, 7.4], [-0.0, 0.78, 7.46], [-2.08, 0.94, 7.61], [-4.69, 4.23, 9.27], [-2.58, 4.14, 9.4], [-2.63, 0.81, 9.45], [-4.48, 0.7, 9.48], [-1.88, 5.89, 10.15], [-0.02, 5.75, 10.21], [-0.0, 2.48, 10.27], [-2.1, 2.35, 10.35], [-4.67, 5.65, 12.01], [-2.58, 5.78, 12.09], [-2.62, 2.47, 12.15], [-4.48, 2.59, 12.23], [-1.9, 4.0, 12.89], [-0.04, 4.13, 12.96], [-0.0, 0.81, 13.02], [-2.09, 0.95, 13.11], [-4.67, 4.24, 14.75], [-2.58, 4.11, 14.84], [-2.62, 0.83, 14.9], [-4.48, 0.71, 14.97], [-1.9, 5.89, 15.63], [-0.04, 5.76, 15.71], [-0.0, 2.48, 15.77], [-2.09, 2.35, 15.85], [-4.67, 5.65, 17.5], [-2.58, 5.78, 17.58], [-2.62, 2.47, 17.64], [-4.48, 2.59, 17.72], [-1.9, 4.0, 18.38], [-0.04, 4.13, 18.45], [-0.0, 0.81, 18.52], [-2.09, 0.95, 18.6], [-4.67, 4.24, 20.23], [-2.58, 4.13, 20.34], [-2.62, 0.83, 20.41], [-4.47, 0.7, 20.46], [-1.91, 5.9, 21.19], [-0.05, 5.76, 21.16], [-0.05, 2.5, 21.16], [-2.12, 2.37, 21.41], [-4.72, 5.62, 22.98], [-2.58, 5.77, 23.23], [-2.58, 2.45, 23.24], [-4.46, 2.52, 23.22], [-1.8, 3.98, 24.05], [-10.17, 4.13, 23.93], [-10.13, 0.81, 23.74], [-1.87, 0.95, 24.2], [-9.83, 5.69, 6.52], [-7.84, 5.78, 6.61], [-7.9, 2.52, 7.04], [-9.63, 2.59, 6.81], [-7.03, 4.04, 7.37], [-5.15, 4.23, 7.4], [-5.17, 0.78, 7.46], [-7.24, 0.94, 7.61], [-9.85, 4.23, 9.27], [-7.74, 4.14, 9.4], [-7.8, 0.81, 9.45], [-9.64, 0.7, 9.48], [-7.04, 5.89, 10.15], [-5.18, 5.75, 10.21], [-5.16, 2.48, 10.27], [-7.26, 2.35, 10.35], [-9.84, 5.65, 12.01], [-7.74, 5.78, 12.09], [-7.78, 2.47, 12.15], [-9.64, 2.59, 12.23], [-7.06, 4.0, 12.89], [-5.2, 4.13, 12.96], [-5.16, 0.81, 13.02], [-7.25, 0.95, 13.11], [-9.84, 4.24, 14.75], [-7.74, 4.11, 14.84], [-7.78, 0.83, 14.9], [-9.64, 0.71, 14.97], [-7.06, 5.89, 15.63], [-5.2, 5.76, 15.71], [-5.16, 2.48, 15.77], [-7.25, 2.35, 15.85], [-9.84, 5.65, 17.5], [-7.74, 5.78, 17.58], [-7.78, 2.47, 17.64], [-9.64, 2.59, 17.72], [-7.06, 4.0, 18.38], [-5.2, 4.13, 18.45], [-5.16, 0.81, 18.52], [-7.25, 0.95, 18.6], [-9.84, 4.25, 20.22], [-7.74, 4.11, 20.31], [-7.77, 0.83, 20.38], [-9.63, 0.71, 20.46], [-7.05, 5.89, 21.13], [-5.19, 5.75, 21.18], [-5.09, 2.49, 21.25], [-7.19, 2.35, 21.35], [-9.79, 5.61, 22.89], [-7.73, 5.71, 23.07], [-7.82, 2.48, 23.08], [-9.65, 2.62, 23.03], [-7.15, 3.95, 24.01], [-5.17, 4.1, 24.06], [-5.39, 0.79, 23.83], [-7.53, 0.92, 24.1], [-2.98, 5.78, 38.28], [-4.69, 4.13, 37.39], [-2.98, 4.14, 35.47], [-4.7, 5.79, 34.54], [-4.7, 4.14, 32.66], [-2.98, 5.79, 31.73], [-4.71, 5.78, 29.88], [-2.94, 4.14, 29.0], [-2.94, 5.78, 27.08], [-1.38, 0.84, 26.14], [-9.86, 5.78, 38.28], [-1.25, 4.13, 37.39], [-9.86, 4.14, 35.47], [-1.25, 5.79, 34.54], [-1.26, 4.14, 32.66], [-9.87, 5.79, 31.73], [-1.23, 5.79, 29.86], [-9.86, 4.14, 28.89], [-9.86, 5.82, 26.95], [-8.05, 0.84, 26.07], [-6.42, 5.78, 38.28], [-8.13, 4.13, 37.39], [-6.42, 4.14, 35.47], [-8.14, 5.79, 34.54], [-8.14, 4.14, 32.66], [-6.42, 5.79, 31.73], [-8.18, 5.79, 29.85], [-6.47, 4.14, 28.98], [-6.5, 5.78, 27.05], [-4.7, 0.84, 26.61], [-2.98, 2.48, 38.28], [-4.69, 0.83, 37.39], [-2.98, 0.84, 35.47], [-4.7, 2.49, 34.54], [-4.7, 0.84, 32.66], [-2.98, 2.49, 31.73], [-4.71, 2.51, 29.88], [-2.98, 0.85, 28.99], [-2.95, 2.51, 27.07], [-1.3, 4.15, 26.16], [-9.86, 2.48, 38.28], [-1.25, 0.83, 37.39], [-9.86, 0.84, 35.47], [-1.25, 2.49, 34.54], [-1.26, 0.84, 32.66], [-9.87, 2.49, 31.73], [-1.23, 2.49, 29.86], [-9.86, 0.85, 28.9], [-9.86, 2.46, 26.93], [-8.12, 4.14, 26.04], [-6.42, 2.48, 38.28], [-8.13, 0.83, 37.39], [-6.42, 0.84, 35.47], [-8.14, 2.49, 34.54], [-8.14, 0.84, 32.66], [-6.42, 2.49, 31.73], [-8.17, 2.49, 29.85], [-6.44, 0.85, 28.97], [-6.48, 2.51, 27.05], [-4.72, 4.18, 26.56]], "relaxed_positions_A": [[-4.67, 5.69, 6.52], [-2.68, 5.78, 6.61], [-2.74, 2.52, 7.04], [-4.47, 2.59, 6.81], [-1.87, 4.04, 7.37], [-10.31, 4.23, 7.4], [-0.0, 0.78, 7.46], [-2.08, 0.94, 7.61], [-4.69, 4.23, 9.27], [-2.58, 4.14, 9.4], [-2.63, 0.81, 9.45], [-4.48, 0.7, 9.48], [-1.88, 5.89, 10.15], [-0.02, 5.75, 10.21], [-0.0, 2.48, 10.27], [-2.1, 2.35, 10.35], [-4.67, 5.65, 12.01], [-2.58, 5.78, 12.09], [-2.62, 2.47, 12.15], [-4.48, 2.59, 12.23], [-1.9, 4.0, 12.89], [-0.04, 4.13, 12.96], [-0.0, 0.81, 13.02], [-2.09, 0.95, 13.11], [-4.67, 4.24, 14.75], [-2.58, 4.11, 14.84], [-2.62, 0.83, 14.9], [-4.48, 0.71, 14.97], [-1.9, 5.89, 15.63], [-0.04, 5.76, 15.71], [-0.0, 2.48, 15.77], [-2.09, 2.35, 15.85], [-4.67, 5.65, 17.5], [-2.58, 5.78, 17.58], [-2.62, 2.47, 17.64], [-4.48, 2.59, 17.72], [-1.9, 4.0, 18.38], [-0.04, 4.13, 18.45], [-0.0, 0.81, 18.52], [-2.09, 0.95, 18.6], [-4.67, 4.21, 20.23], [-2.59, 4.13, 20.35], [-2.63, 0.83, 20.42], [-4.47, 0.68, 20.46], [-1.9, 5.9, 21.2], [-0.04, 5.76, 21.15], [-0.06, 2.5, 21.18], [-2.13, 2.38, 21.42], [-4.68, 5.52, 22.96], [-2.57, 5.77, 23.25], [-2.59, 2.44, 23.27], [-4.46, 2.42, 23.32], [-1.76, 3.97, 24.13], [-10.13, 4.14, 23.95], [-10.08, 0.8, 23.79], [-1.84, 0.98, 24.21], [-9.83, 5.69, 6.52], [-7.84, 5.78, 6.61], [-7.9, 2.52, 7.04], [-9.63, 2.59, 6.81], [-7.03, 4.04, 7.37], [-5.15, 4.23, 7.4], [-5.17, 0.78, 7.46], [-7.24, 0.94, 7.61], [-9.85, 4.23, 9.27], [-7.74, 4.14, 9.4], [-7.8, 0.81, 9.45], [-9.64, 0.7, 9.48], [-7.04, 5.89, 10.15], [-5.18, 5.75, 10.21], [-5.16, 2.48, 10.27], [-7.26, 2.35, 10.35], [-9.84, 5.65, 12.01], [-7.74, 5.78, 12.09], [-7.78, 2.47, 12.15], [-9.64, 2.59, 12.23], [-7.06, 4.0, 12.89], [-5.2, 4.13, 12.96], [-5.16, 0.81, 13.02], [-7.25, 0.95, 13.11], [-9.84, 4.24, 14.75], [-7.74, 4.11, 14.84], [-7.78, 0.83, 14.9], [-9.64, 0.71, 14.97], [-7.06, 5.89, 15.63], [-5.2, 5.76, 15.71], [-5.16, 2.48, 15.77], [-7.25, 2.35, 15.85], [-9.84, 5.65, 17.5], [-7.74, 5.78, 17.58], [-7.78, 2.47, 17.64], [-9.64, 2.59, 17.72], [-7.06, 4.0, 18.38], [-5.2, 4.13, 18.45], [-5.16, 0.81, 18.52], [-7.25, 0.95, 18.6], [-9.83, 4.25, 20.21], [-7.73, 4.09, 20.32], [-7.77, 0.83, 20.39], [-9.63, 0.72, 20.45], [-7.04, 5.88, 21.12], [-5.18, 5.72, 21.19], [-5.09, 2.46, 21.31], [-7.19, 2.34, 21.35], [-9.78, 5.62, 22.88], [-7.72, 5.7, 23.05], [-7.81, 2.48, 23.1], [-9.64, 2.62, 23.04], [-7.13, 3.95, 24.01], [-5.17, 4.03, 24.13], [-5.35, 0.6, 23.99], [-7.56, 0.9, 24.14], [-3.03, 5.97, 38.41], [-4.75, 4.32, 37.52], [-3.03, 4.33, 35.6], [-4.75, 5.98, 34.67], [-4.76, 4.33, 32.79], [-3.04, 5.98, 31.86], [-4.76, 5.96, 30.01], [-2.98, 4.32, 29.11], [-2.94, 5.98, 27.24], [-1.45, 0.98, 26.15], [-9.91, 5.97, 38.41], [-1.3, 4.32, 37.52], [-9.91, 4.33, 35.6], [-1.31, 5.98, 34.67], [-1.31, 4.33, 32.79], [-9.92, 5.98, 31.86], [-1.28, 5.98, 29.99], [-9.92, 4.33, 29.01], [-9.84, 6.03, 27.0], [-8.04, 1.13, 26.08], [-6.47, 5.97, 38.41], [-8.19, 4.32, 37.52], [-6.47, 4.33, 35.6], [-8.19, 5.98, 34.67], [-8.2, 4.33, 32.79], [-6.48, 5.98, 31.86], [-8.23, 5.99, 29.99], [-6.53, 4.35, 29.08], [-6.62, 5.99, 27.16], [-4.71, 1.03, 26.67], [-3.03, 2.68, 38.41], [-4.75, 1.03, 37.52], [-3.03, 1.04, 35.6], [-4.75, 2.68, 34.67], [-4.76, 1.04, 32.79], [-3.04, 2.69, 31.86], [-4.76, 2.69, 30.01], [-3.02, 1.04, 29.11], [-2.97, 2.75, 27.16], [-1.34, 4.37, 26.16], [-9.91, 2.68, 38.41], [-1.3, 1.03, 37.52], [-9.91, 1.04, 35.6], [-1.31, 2.68, 34.67], [-1.31, 1.04, 32.79], [-9.92, 2.69, 31.86], [-1.28, 2.68, 29.99], [-9.92, 1.03, 28.99], [-9.95, 2.66, 27.04], [-8.17, 4.2, 26.06], [-6.47, 2.68, 38.41], [-8.19, 1.03, 37.52], [-6.47, 1.04, 35.6], [-8.19, 2.68, 34.67], [-8.2, 1.04, 32.79], [-6.48, 2.69, 31.86], [-8.22, 2.68, 29.97], [-6.5, 1.03, 29.09], [-6.47, 2.73, 27.17], [-4.77, 4.51, 26.6]], "largest_force_eV_per_A": 0.06}, "notes_on_the_results": {"warnings": ["TaP has few states at its Fermi level, which its faces, strain or doping can therefore move, and it's calculated without spin–orbit coupling.", "Alone, the slab of TaP has rearranged, moving an atom of Ta by 2.0 Å. Its bare levels are that slab's, and the work is measured against it.", "The new slab is one more start, and not a search of the face's reconstructions, and the second joined cell is one more placing. A lower joined cell would have a higher work, and could have another line-up and dipole. The comparison with measurements had each search's own bare slabs and joined cell, so it doesn't test a work that is found this way."]}, "run_times": ["structure search with the learned potential PET-MAD and D3 (172 atoms): 355 s on 16 vCPUs (AMD EPYC).", "r²SCAN+rVV10 potentials and edges of a bulk crystal in our DFT code (16 atoms): 9 s on 16 vCPUs (AMD EPYC).", "HSE06 band edges of a bulk crystal in our DFT code (16 atoms): 14 s on 16 vCPUs (AMD EPYC).", "r²SCAN+rVV10 relaxation of a slab in our DFT code, 3 runs (60 to 172 atoms): 158 to 1,709 s each on 16 vCPUs (Intel Xeon).", "r²SCAN+rVV10 single point of a slab in our DFT code (172 atoms): 546 s on 60 vCPUs (Intel Xeon).", "r²SCAN+rVV10 single point of a slab in our DFT code, 2 runs (60 to 112 atoms): 207 to 384 s each on 16 vCPUs (Intel Xeon).", "r²SCAN+rVV10 single point of a slab in our DFT code, 2 runs (172 atoms): 353 to 405 s each on 60 vCPUs (AMD EPYC).", "r²SCAN+rVV10 single point of a slab in our DFT code (112 atoms): 72 s on 32 vCPUs (AMD EPYC).", "r²SCAN+rVV10 single point of a slab in our DFT code, 2 runs (60 atoms): 144 to 194 s each on 16 vCPUs (AMD EPYC, Intel Xeon).", "potentials and band edges of a bulk crystal in our DFT code, in r²SCAN+rVV10 (16 atoms): 5 s on 16 vCPUs (AMD EPYC).", "r²SCAN+rVV10 relaxation of a slab in our DFT code (60 atoms): 150 s on 16 vCPUs (AMD EPYC).", "search of a film's placings with the learned potential PET-MAD and D3 (172 atoms): 69 s on 16 vCPUs (Intel Xeon).", "r²SCAN+rVV10 relaxation of a slab in our DFT code (172 atoms): 424 s on 32 vCPUs (AMD EPYC).", "HSE06 band edges of MgGeN₂, at listed points and over the zone, in our DFT code (16 atoms): 16 s on 16 vCPUs (AMD EPYC)."]}